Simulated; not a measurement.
{"subject": "Diffusion of O along the Σ19 (331)[1-10] symmetric tilt boundary of Cu (fcc)", "series": ["Solutes and the host's own atoms diffusing along the Σ19 (331)[1-10] symmetric tilt boundary of Cu (fcc), in which the moving element changes", "Diffusion of O along grain boundaries of Cu (fcc), in which the boundary changes", "Diffusion of O along the Σ19 (331)[1-10] symmetric tilt boundary of metals, in which the host changes"], "method": "Plane-wave PAW r²SCAN, at a cutoff of 540 eV, with no spin–orbit coupling, zero-point energy, tunnelling or entropy. The periodic cell has 224 sites and one defect, 10.1 Å from its images. Its size is fixed, as are the atoms at its second boundary, 11.7 Å away. The perfect crystal's cell has 108 sites, and meshes that are about as dense. A learned potential proposed the defect's forms and the hops between them, some of several atoms at once, within about 4.5 Å of the boundary. An optimiser of ours then relaxed on r²SCAN's forces the forms that might be lowest, and the forms and saddles of the lowest routes, aiming at 0.03 eV/Å, on 4 k-points and with a Gaussian smearing of 0.25 eV. Those runs had no spin. Hops in which atoms pass from site to site in a ring round the cell were left out. Each relaxed hop was traced from end to end, in steps that move no atom by more than about 1 Å, so a short one may have no points but its ends and its top. No frequencies were calculated. Each energy is a single point on 24 k-points, with a search for lower electronic states, extrapolated from a smearing of 0.15 eV. There the program solves a few k-points and interpolates to the rest, and the search's trials take a coarser mesh. The other methods are such single points on r²SCAN's deciding structures, on 24 k-points, scaled to their own volume of Cu: PBEsol (510 eV, lengths × 0.9964) and RPBE (510 eV, lengths × 1.0269). Lengths, charges and moments are r²SCAN's. A route is a chain of hops that carries O on without end, at least partly along the named direction, and its migration barrier is its highest point over that defect's lowest form. Each activation energy counts from the lowest state in its own cell, so where the boundary binds the mover it can have a higher one than the crystal and still carry more. An activation energy adds the cost of forming that defect from the lowest state of O in the same cell, with the host's atoms taken from or given to the perfect crystal. O was made to travel only as an interstitial.", "known_errors": "In random cases without a gap, a second search, twice as hard and on another potential, changed the easiest direction's value by 0.03 eV on average (2% of the mean value), and by over 0.1 eV in 4 of 32, and the other direction's by 0.02 eV on average (1% of the mean value), and by over 0.1 eV in 3 of 32. In tests, mostly of metals' grain boundaries, a new search in a cell of about twice the area changed the easiest direction's value by 0.15 eV on average (8% of the mean value), and by over 0.1 eV in 7 of 12, and the other direction's by 0.13 eV on average (6% of the mean value), and by over 0.1 eV in 3 of 11. One ordered boundary or interface at 0 K isn't a real one, which is more disordered and has many routes.", "lab_check": "This sort missed its lab check, of activation energies in metals. Differences between guests in one metal were off by 0.41 eV, or 148% of their measured size. Differences between metals' self-diffusion were off by 0.50 eV, or 54% of their measured size. Most guests' measurements are of the triple product, which includes segregation, and were compared with the route's top over the guest in the perfect crystal. The median of three of our higher-energy boundaries stood for a polycrystal. Each was taken in its easiest direction, though a real polycrystal needs the harder ones too.", "clean_boundary": {"method": "r²SCAN", "crystal": "fcc", "sigma": 19, "disorientation_deg": 26.53, "energy_J_m2": 0.893, "excess_volume_A": 0.22, "work_of_separation_J_m2": 2.73, "roomiest_hole_radius_A": 2.01, "roomiest_hole_radius_in_the_bulk_A": 1.79, "repeat_in_coincidence_cells": 2, "found_by": "A search of 4,883 trials on interatomic potentials, ranked by the learned PET-MAD, varied the grains' slide, the boundary's number of atoms and its repeat, at the crystal's composition. r²SCAN relaxed the lowest candidates, and this is the lowest of those that ended soundly, or the simplest that ties with it. Another form lies within 3% of its energy."}, "in_the_perfect_crystal": [{"defect": "O on a site", "searched": {"PET-MAD": {"starts": 5, "forms": 1}, "r²SCAN": {"forms": 1}}, "forms": [{"form": "A", "O": {"neighbours_A": {"Cu": [2.0, 2.0, 2.0, 2.0]}, "next_atom_beyond_those_A": 2.66, "Voronoi_volume_A3": 10.8, "from_the_nearest_Cu_site_A": 0.98, "Bader_charge_e": -1.06}, "over_the_lowest_form_eV": {"r²SCAN": 0.0}}], "lowest_form_over_the_lowest_state_of_O_here_eV": {"r²SCAN": 0.28, "PBEsol": 0.25, "RPBE": 0.21}}, {"defect": "O as an interstitial", "searched": {"PET-MAD": {"starts": 23, "forms": 2, "paths": 8}, "r²SCAN": {"forms": 2, "paths": 1}}, "forms": [{"form": "A", "O": {"neighbours_A": {"Cu": [1.96, 1.96, 1.96, 1.97, 1.97, 1.97]}, "next_atom_beyond_those_A": 3.13, "Voronoi_volume_A3": 7.6, "Bader_charge_e": -1.17}, "over_the_lowest_form_eV": {"r²SCAN": 0.0}}, {"form": "B", "O": {"neighbours_A": {"Cu": [1.85, 1.85, 1.85, 1.85]}, "next_atom_beyond_those_A": 2.99, "Voronoi_volume_A3": 9.1, "Bader_charge_e": -1.09}, "over_the_lowest_form_eV": {"r²SCAN": 0.46}}], "lowest_form_over_the_lowest_state_of_O_here_eV": {"r²SCAN": 0.0, "PBEsol": 0.0, "RPBE": 0.0}, "main_hops": [{"hop": 1, "between_forms": ["A", "B"], "atoms_that_move_A": [["O", 1.54]], "O_at_the_top": {"neighbours_A": {"Cu": [1.84, 1.84, 1.85, 2.1]}, "next_atom_beyond_those_A": 2.49, "Voronoi_volume_A3": 8.6, "Bader_charge_e": -1.1}, "top_over_its_two_ends_eV": {"r²SCAN": [0.59, 0.14]}, "top_over_the_lowest_form_eV": {"r²SCAN": 0.59}}], "lowest_route_in_any_direction": {"hops_in_a_repeat": 2, "repeat_A": 2.53, "highest_hop": 1, "migration_barrier_eV": {"r²SCAN": 0.59, "PBEsol": 0.57, "RPBE": 0.47}}}], "at_the_boundary": [{"defect": "O on a site", "searched": {"PET-MAD": {"starts": 27, "forms": 13}, "r²SCAN": {"forms": 2}}, "forms": [{"form": "A", "O": {"height_A": 0.1, "neighbours_A": {"Cu": [2.04, 2.09, 2.09, 2.11, 2.16, 2.17]}, "next_atom_beyond_those_A": 3.07, "Voronoi_volume_A3": 10.8, "from_the_nearest_Cu_site_A": 1.44, "Bader_charge_e": -1.09}, "over_the_lowest_form_eV": {"r²SCAN": 0.0}}], "lowest_form_over_the_lowest_state_of_O_here_eV": {"r²SCAN": 0.43, "PBEsol": 0.48, "RPBE": 0.39}}, {"defect": "O as an interstitial", "searched": {"PET-MAD": {"starts": 85, "forms": 42, "paths": 382}, "r²SCAN": {"forms": 10, "paths": 9, "further_tops_looked_at": 28}}, "forms": [{"form": "A", "O": {"height_A": 0.26, "neighbours_A": {"Cu": [2.01, 2.02, 2.05, 2.06, 2.07]}, "next_atom_beyond_those_A": 2.37, "Voronoi_volume_A3": 9.2, "Bader_charge_e": -1.11}, "over_the_lowest_form_eV": {"r²SCAN": 0.0}}, {"form": "B", "O": {"height_A": 1.98, "neighbours_A": {"Cu": [1.96, 1.97, 1.97, 1.99, 2.05, 2.08]}, "next_atom_beyond_those_A": 3.02, "Voronoi_volume_A3": 8.2, "Bader_charge_e": -1.15}, "over_the_lowest_form_eV": {"r²SCAN": 0.75}}, {"form": "C", "O": {"height_A": 2.37, "neighbours_A": {"Cu": [1.99, 2.0, 2.05, 2.05, 2.08]}, "next_atom_beyond_those_A": 2.62, "Voronoi_volume_A3": 9.3, "Bader_charge_e": -1.09}, "host_atoms_well_off_their_sites": 1, "over_the_lowest_form_eV": {"r²SCAN": 0.82}}, {"form": "D", "O": {"height_A": 0.9, "neighbours_A": {"Cu": [1.9, 1.91, 1.95, 2.01, 2.12]}, "next_atom_beyond_those_A": 2.59, "Voronoi_volume_A3": 9.0, "Bader_charge_e": -1.11}, "over_the_lowest_form_eV": {"r²SCAN": 0.82}}, {"form": "E", "O": {"height_A": 1.08, "neighbours_A": {"Cu": [1.88, 1.88, 1.9, 2.0]}, "next_atom_beyond_those_A": 2.66, "Voronoi_volume_A3": 9.9, "Bader_charge_e": -1.09}, "host_atoms_well_off_their_sites": 1, "over_the_lowest_form_eV": {"r²SCAN": 0.94}}, {"form": "F", "O": {"height_A": 0.19, "neighbours_A": {"Cu": [1.96, 1.97, 1.98, 2.12, 2.13]}, "next_atom_beyond_those_A": 2.65, "Voronoi_volume_A3": 9.7, "Bader_charge_e": -1.09}, "host_atoms_well_off_their_sites": 1, "over_the_lowest_form_eV": {"r²SCAN": 0.97}}, {"form": "G", "O": {"height_A": 1.27, "neighbours_A": {"Cu": [1.91, 2.02, 2.02, 2.05, 2.07, 2.07]}, "next_atom_beyond_those_A": 2.89, "Voronoi_volume_A3": 8.9, "Bader_charge_e": -1.13}, "host_atoms_well_off_their_sites": 1, "over_the_lowest_form_eV": {"r²SCAN": 1.03}}], "lowest_form_over_the_lowest_state_of_O_here_eV": {"r²SCAN": 0.0, "PBEsol": 0.0, "RPBE": 0.0}, "main_hops": [{"hop": 1, "between_forms": ["A", "A"], "atoms_that_move_A": [["O", 2.53]], "O_at_the_top": {"height_A": 0.03, "neighbours_A": {"Cu": [1.96, 1.97, 1.98, 2.02]}, "next_atom_beyond_those_A": 2.28, "Voronoi_volume_A3": 9.5, "Bader_charge_e": -1.1}, "top_over_its_two_ends_eV": {"r²SCAN": [0.16, 0.16]}, "top_over_the_lowest_form_eV": {"r²SCAN": 0.16}}, {"hop": 2, "between_forms": ["D", "F"], "atoms_that_move_A": [["Cu", 1.13], ["O", 1.08]], "O_at_the_top": {"height_A": 0.27, "neighbours_A": {"Cu": [1.94, 1.95, 2.0, 2.19, 2.27]}, "next_atom_beyond_those_A": 2.69, "Voronoi_volume_A3": 10.1, "Bader_charge_e": -1.08}, "top_over_its_two_ends_eV": {"r²SCAN": [0.2, 0.05]}, "top_over_the_lowest_form_eV": {"r²SCAN": 1.02}}, {"hop": 3, "between_forms": ["C", "B"], "atoms_that_move_A": [["O", 2.07], ["Cu", 1.38], ["Cu", 1.01]], "O_at_the_top": {"height_A": 2.12, "neighbours_A": {"Cu": [1.94, 1.95, 1.95, 2.0, 2.0]}, "next_atom_beyond_those_A": 2.53, "Voronoi_volume_A3": 9.0, "Bader_charge_e": -1.11}, "top_over_its_two_ends_eV": {"r²SCAN": [0.27, 0.33]}, "top_over_the_lowest_form_eV": {"r²SCAN": 1.09}}, {"hop": 4, "between_forms": ["G", "C"], "atoms_that_move_A": [["O", 1.79]], "O_at_the_top": {"height_A": 1.46, "neighbours_A": {"Cu": [1.89, 1.92, 2.0, 2.14, 2.27, 2.31]}, "next_atom_beyond_those_A": 2.55, "Voronoi_volume_A3": 9.4, "Bader_charge_e": -1.11}, "top_over_its_two_ends_eV": {"r²SCAN": [0.08, 0.3]}, "top_over_the_lowest_form_eV": {"r²SCAN": 1.11}}, {"hop": 5, "between_forms": ["G", "E"], "atoms_that_move_A": [["Cu", 1.47], ["O", 1.39]], "O_at_the_top": {"height_A": 1.1, "neighbours_A": {"Cu": [1.87, 1.9, 1.92, 1.95]}, "next_atom_beyond_those_A": 2.53, "Voronoi_volume_A3": 9.4, "Bader_charge_e": -1.11}, "top_over_its_two_ends_eV": {"r²SCAN": [0.18, 0.27]}, "top_over_the_lowest_form_eV": {"r²SCAN": 1.21}}], "lowest_route_along_[1-10]": {"hops_in_a_repeat": 1, "repeat_A": {"[1-10]": 2.53, "[11-6]": 0.0}, "highest_hop": 1, "migration_barrier_eV": {"r²SCAN": 0.16, "PBEsol": 0.15, "RPBE": 0.14}}, "lowest_route_along_[11-6]": {"hops_in_a_repeat": 16, "repeat_A": {"[1-10]": 10.11, "[11-6]": 11.02}, "highest_hop": 5, "migration_barrier_eV": {"r²SCAN": 1.21, "PBEsol": 1.29, "RPBE": 1.01}}}], "result": {"in the perfect crystal": {"carried_in_r²SCAN_by": "O as an interstitial", "activation_energy_eV": {"r²SCAN": 0.59, "PBEsol": 0.57, "RPBE": 0.47}}, "along [1-10]": {"carried_in_r²SCAN_by": "O as an interstitial", "activation_energy_eV": {"r²SCAN": 0.16, "PBEsol": 0.15, "RPBE": 0.14}}, "along [11-6]": {"carried_in_r²SCAN_by": "O as an interstitial", "activation_energy_eV": {"r²SCAN": 1.21, "PBEsol": 1.29, "RPBE": 1.01}}, "segregation_energy_eV_negative_if_bound": {"r²SCAN": -1.04, "PBEsol": -1.11, "RPBE": -0.89}, "easiest_top_over_the_lowest_state_in_the_perfect_crystal_eV": {"r²SCAN": -0.88, "PBEsol": -0.96, "RPBE": -0.75}, "easiest_direction_less_the_perfect_crystal_eV": {"r²SCAN": -0.43, "PBEsol": -0.42, "RPBE": -0.33}, "agreement": "The methods agree on the sign. In r²SCAN, PBEsol and RPBE the activation energy is lower along the boundary. They span 0.10 eV, or 23% of the largest.", "with_the_segregation_energy_counted": {"about": "That difference plus the segregation energy is the change in the activation energy of the flux of O, while it's dilute and in equilibrium with the perfect crystal. A strongly bound one soon fills its sites, and then gains less.", "easiest_direction_less_the_perfect_crystal_eV": {"r²SCAN": -1.47, "PBEsol": -1.53, "RPBE": -1.22}, "agreement": "The methods agree on the sign. In r²SCAN, PBEsol and RPBE that flux has a lower activation energy along the boundary. They span 0.31 eV, or 20% of the largest."}, "log10_rates": {"about": "The common logarithm of (kT/h) exp(−E/kT), per second, with that activation energy as E. The prefactor is assumed, and entropies and correlation are left out, so it may be off by a few powers of ten.", "at_100_C": {"easiest direction": {"r²SCAN": 10.7, "PBEsol": 10.9, "RPBE": 11.0, "spread": 0.3}, "perfect crystal": {"r²SCAN": 4.9, "PBEsol": 5.2, "RPBE": 6.5, "spread": 1.6}}, "at_400_C": {"easiest direction": {"r²SCAN": 11.9, "PBEsol": 12.0, "RPBE": 12.1, "spread": 0.2}, "perfect crystal": {"r²SCAN": 8.7, "PBEsol": 8.9, "RPBE": 9.6, "spread": 0.9}}}}, "structures": {"of": "O as an interstitial, at the boundary, relaxed in r²SCAN", "cell_A": [[10.1135, 0.0, 0.0], [5.0567, 11.0209, 0.0], [0.0, 0.0, 23.4153]], "boundary_at_z_A": 11.71, "symbols": "Cu Cu Cu Cu Cu Cu Cu Cu Cu Cu Cu Cu Cu Cu Cu Cu Cu Cu Cu Cu Cu Cu Cu Cu Cu Cu Cu Cu Cu Cu Cu Cu Cu Cu Cu Cu Cu Cu Cu Cu Cu Cu Cu Cu Cu Cu Cu Cu Cu Cu Cu Cu Cu Cu Cu Cu Cu Cu Cu Cu Cu Cu Cu Cu Cu Cu Cu Cu Cu Cu Cu Cu Cu Cu Cu Cu Cu Cu Cu Cu Cu Cu Cu Cu Cu Cu Cu Cu Cu Cu Cu Cu Cu Cu Cu Cu Cu Cu Cu Cu Cu Cu Cu Cu Cu Cu Cu Cu Cu Cu Cu Cu Cu Cu Cu Cu Cu Cu Cu Cu Cu Cu Cu Cu Cu Cu Cu Cu Cu Cu Cu Cu Cu Cu Cu Cu Cu Cu Cu Cu Cu Cu Cu Cu Cu Cu Cu Cu Cu Cu Cu Cu Cu Cu Cu Cu Cu Cu Cu Cu Cu Cu Cu Cu Cu Cu Cu Cu Cu Cu Cu Cu Cu Cu Cu Cu Cu Cu Cu Cu Cu Cu Cu Cu Cu Cu Cu Cu Cu Cu Cu Cu Cu Cu Cu Cu Cu Cu Cu Cu Cu Cu Cu Cu Cu Cu Cu Cu Cu Cu Cu Cu Cu Cu Cu Cu Cu Cu Cu Cu Cu Cu Cu Cu O", "lowest_form_A": [[1.26, 10.59, 0.04], [1.26, 7.37, 0.92], [0.0, 1.46, 1.1], [1.26, 3.48, 1.74], [0.0, 9.27, 1.76], [0.0, 3.76, 21.65], [1.26, 8.99, 21.68], [0.0, 6.97, 22.31], [1.26, 1.86, 22.49], [1.26, 5.08, 23.37], [3.79, 10.59, 0.04], [3.79, 7.37, 0.92], [2.53, 1.46, 1.1], [3.79, 3.48, 1.74], [2.53, 9.27, 1.76], [2.53, 3.76, 21.65], [3.79, 8.99, 21.68], [2.53, 6.97, 22.31], [3.79, 1.86, 22.49], [3.79, 5.08, 23.37], [6.32, 10.59, 0.04], [6.32, 7.37, 0.92], [5.06, 1.46, 1.1], [6.32, 3.48, 1.74], [5.06, 9.27, 1.76], [5.06, 3.76, 21.65], [6.32, 8.99, 21.68], [5.06, 6.97, 22.31], [6.32, 1.86, 22.49], [6.32, 5.08, 23.37], [8.85, 10.59, 0.04], [8.85, 7.37, 0.92], [7.58, 1.46, 1.1], [8.85, 3.48, 1.74], [7.58, 9.27, 1.76], [7.58, 3.76, 21.65], [8.85, 8.99, 21.68], [7.58, 6.97, 22.31], [8.85, 1.86, 22.49], [8.85, 5.08, 23.37], [-0.0, 5.63, 2.31], [1.26, 0.12, 2.71], [1.26, 7.69, 3.34], [-0.0, 2.15, 3.47], [1.26, 4.24, 4.11], [-0.0, 9.69, 4.28], [0.0, 6.25, 4.92], [1.26, 0.68, 5.12], [-0.0, 2.75, 5.84], [1.26, 8.25, 5.85], [1.26, 4.8, 6.56], [-0.0, 10.26, 6.78], [-0.0, 6.81, 7.42], [1.26, 1.25, 7.55], [-0.0, 3.33, 8.22], [1.26, 8.81, 8.35], [1.26, 5.35, 9.0], [-0.0, 10.88, 9.39], [-0.0, 7.26, 9.92], [1.31, 1.99, 9.88], [-0.0, 4.04, 10.63], [1.26, 9.15, 10.78], [1.26, 5.97, 11.65], [1.35, 0.36, 11.76], [1.3, 3.78, 12.71], [-0.0, 9.53, 12.81], [1.27, 7.53, 13.46], [0.0, 1.81, 13.52], [-0.0, 5.42, 14.08], [1.26, 10.89, 14.41], [1.27, 3.33, 15.09], [0.0, 8.87, 15.2], [1.27, 6.79, 15.85], [0.0, 1.33, 15.98], [0.0, 4.77, 16.66], [1.26, 10.33, 16.85], [0.0, 8.28, 17.57], [1.26, 2.75, 17.57], [1.26, 6.21, 18.29], [0.0, 0.75, 18.49], [0.0, 4.19, 19.14], [1.26, 9.76, 19.3], [-0.0, 7.67, 19.94], [1.26, 2.19, 20.08], [1.26, 5.64, 20.7], [0.0, 0.12, 21.1], [2.53, 5.63, 2.31], [3.79, 0.13, 2.72], [3.79, 7.69, 3.34], [2.53, 2.15, 3.48], [3.79, 4.24, 4.11], [2.53, 9.68, 4.28], [2.53, 6.24, 4.91], [3.79, 0.68, 5.14], [2.53, 2.74, 5.84], [3.79, 8.24, 5.84], [3.79, 4.8, 6.56], [2.52, 10.25, 6.77], [2.52, 6.81, 7.42], [3.79, 1.25, 7.59], [2.53, 3.34, 8.22], [3.79, 8.79, 8.34], [3.79, 5.36, 8.99], [2.52, 10.86, 9.37], [2.52, 7.24, 9.92], [3.8, 2.01, 9.98], [2.53, 4.04, 10.62], [3.79, 9.14, 10.77], [3.79, 5.95, 11.66], [3.82, 0.42, 11.76], [3.8, 3.69, 12.65], [2.52, 9.54, 12.81], [3.79, 7.53, 13.46], [2.55, 1.78, 13.5], [2.54, 5.42, 14.08], [3.79, 10.9, 14.41], [3.8, 3.34, 15.07], [2.53, 8.87, 15.2], [3.8, 6.79, 15.85], [2.53, 1.32, 16.0], [2.53, 4.77, 16.65], [3.79, 10.33, 16.85], [2.53, 8.28, 17.57], [3.79, 2.76, 17.57], [3.79, 6.21, 18.28], [2.53, 0.75, 18.5], [2.53, 4.19, 19.14], [3.79, 9.76, 19.3], [2.53, 7.67, 19.94], [3.79, 2.19, 20.08], [3.79, 5.64, 20.7], [2.53, 0.12, 21.1], [5.06, 5.63, 2.31], [6.32, 0.13, 2.72], [6.32, 7.69, 3.34], [5.06, 2.15, 3.48], [6.32, 4.24, 4.11], [5.06, 9.68, 4.27], [5.06, 6.24, 4.91], [6.32, 0.68, 5.14], [5.06, 2.74, 5.86], [6.32, 8.24, 5.84], [6.32, 4.8, 6.56], [5.06, 10.24, 6.75], [5.06, 6.81, 7.41], [6.32, 1.25, 7.59], [5.06, 3.34, 8.22], [6.33, 8.79, 8.34], [6.32, 5.36, 8.99], [5.06, 10.81, 9.27], [5.06, 7.24, 9.93], [6.31, 2.01, 9.98], [5.05, 4.04, 10.61], [6.31, 9.14, 10.77], [6.32, 5.95, 11.66], [6.3, 0.42, 11.77], [6.32, 3.68, 12.65], [5.06, 9.54, 12.8], [6.32, 7.53, 13.46], [5.06, 1.77, 13.48], [5.06, 5.4, 14.04], [6.32, 10.9, 14.41], [6.32, 3.34, 15.07], [5.06, 8.88, 15.19], [6.32, 6.79, 15.85], [5.06, 1.33, 15.99], [5.06, 4.77, 16.65], [6.32, 10.33, 16.85], [5.06, 8.28, 17.57], [6.32, 2.76, 17.57], [6.32, 6.21, 18.28], [5.06, 0.75, 18.5], [5.06, 4.19, 19.14], [6.32, 9.76, 19.3], [5.06, 7.67, 19.94], [6.32, 2.19, 20.08], [6.32, 5.64, 20.7], [5.06, 0.12, 21.11], [7.58, 5.63, 2.31], [8.85, 0.12, 2.71], [8.85, 7.69, 3.34], [7.58, 2.15, 3.48], [8.85, 4.24, 4.11], [7.58, 9.68, 4.28], [7.59, 6.25, 4.91], [8.85, 0.68, 5.12], [7.58, 2.75, 5.84], [8.85, 8.25, 5.85], [8.85, 4.8, 6.56], [7.59, 10.25, 6.77], [7.59, 6.81, 7.42], [8.85, 1.25, 7.55], [7.58, 3.34, 8.22], [8.85, 8.81, 8.35], [8.85, 5.35, 9.0], [7.59, 10.86, 9.37], [7.58, 7.24, 9.92], [8.79, 1.99, 9.88], [7.58, 4.04, 10.62], [8.85, 9.15, 10.78], [8.85, 5.97, 11.65], [8.76, 0.36, 11.76], [8.82, 3.77, 12.71], [7.59, 9.54, 12.8], [8.84, 7.53, 13.46], [7.57, 1.78, 13.5], [7.57, 5.42, 14.07], [8.85, 10.89, 14.41], [8.85, 3.33, 15.09], [7.58, 8.87, 15.2], [8.85, 6.79, 15.85], [7.58, 1.32, 15.99], [7.58, 4.77, 16.65], [8.85, 10.33, 16.85], [7.58, 8.28, 17.57], [8.85, 2.75, 17.57], [8.85, 6.21, 18.29], [7.58, 0.75, 18.5], [7.58, 4.19, 19.14], [8.85, 9.76, 19.3], [7.58, 7.67, 19.94], [8.85, 2.19, 20.08], [8.85, 5.64, 20.7], [7.59, 0.12, 21.1], [-0.0, 1.82, 11.45]], "top_of_the_easiest_route_A": [[1.26, 10.59, 0.04], [1.26, 7.37, 0.92], [0.0, 1.46, 1.1], [1.26, 3.48, 1.74], [0.0, 9.27, 1.76], [0.0, 3.76, 21.65], [1.26, 8.99, 21.68], [0.0, 6.97, 22.31], [1.26, 1.86, 22.49], [1.26, 5.08, 23.37], [3.79, 10.59, 0.04], [3.79, 7.37, 0.92], [2.53, 1.46, 1.1], [3.79, 3.48, 1.74], [2.53, 9.27, 1.76], [2.53, 3.76, 21.65], [3.79, 8.99, 21.68], [2.53, 6.97, 22.31], [3.79, 1.86, 22.49], [3.79, 5.08, 23.37], [6.32, 10.59, 0.04], [6.32, 7.37, 0.92], [5.06, 1.46, 1.1], [6.32, 3.48, 1.74], [5.06, 9.27, 1.76], [5.06, 3.76, 21.65], [6.32, 8.99, 21.68], [5.06, 6.97, 22.31], [6.32, 1.86, 22.49], [6.32, 5.08, 23.37], [8.85, 10.59, 0.04], [8.85, 7.37, 0.92], [7.58, 1.46, 1.1], [8.85, 3.48, 1.74], [7.58, 9.27, 1.76], [7.58, 3.76, 21.65], [8.85, 8.99, 21.68], [7.58, 6.97, 22.31], [8.85, 1.86, 22.49], [8.85, 5.08, 23.37], [0.0, 5.63, 2.31], [1.26, 0.12, 2.71], [1.26, 7.69, 3.34], [0.0, 2.15, 3.48], [1.27, 4.24, 4.11], [0.0, 9.69, 4.28], [0.0, 6.24, 4.91], [1.26, 0.68, 5.12], [0.0, 2.74, 5.84], [1.26, 8.25, 5.85], [1.26, 4.8, 6.55], [-0.0, 10.25, 6.78], [0.0, 6.81, 7.41], [1.27, 1.24, 7.54], [-0.0, 3.33, 8.21], [1.27, 8.81, 8.35], [1.26, 5.35, 8.99], [0.0, 10.87, 9.39], [-0.0, 7.25, 9.91], [1.28, 1.96, 9.83], [-0.01, 4.02, 10.62], [1.26, 9.13, 10.78], [1.26, 5.99, 11.63], [1.29, 0.31, 11.7], [1.31, 3.84, 12.75], [0.0, 9.53, 12.81], [1.26, 7.52, 13.47], [-0.04, 1.77, 13.51], [-0.01, 5.42, 14.1], [1.26, 10.89, 14.41], [1.26, 3.32, 15.1], [-0.01, 8.87, 15.2], [1.26, 6.8, 15.87], [-0.0, 1.32, 15.98], [-0.0, 4.77, 16.66], [1.26, 10.33, 16.85], [-0.0, 8.28, 17.58], [1.26, 2.75, 17.57], [1.26, 6.21, 18.29], [-0.0, 0.75, 18.49], [-0.0, 4.18, 19.14], [1.26, 9.76, 19.3], [-0.0, 7.67, 19.94], [1.26, 2.19, 20.08], [1.26, 5.64, 20.7], [-0.0, 0.12, 21.1], [2.53, 5.63, 2.31], [3.79, 0.13, 2.72], [3.79, 7.69, 3.34], [2.53, 2.15, 3.48], [3.79, 4.24, 4.11], [2.53, 9.68, 4.28], [2.53, 6.24, 4.91], [3.79, 0.68, 5.14], [2.53, 2.74, 5.84], [3.79, 8.24, 5.84], [3.79, 4.8, 6.55], [2.53, 10.25, 6.78], [2.53, 6.81, 7.41], [3.79, 1.24, 7.58], [2.54, 3.34, 8.21], [3.79, 8.8, 8.35], [3.79, 5.35, 8.98], [2.52, 10.86, 9.38], [2.53, 7.25, 9.91], [3.81, 2.0, 9.95], [2.55, 4.05, 10.61], [3.79, 9.13, 10.78], [3.79, 5.96, 11.66], [3.82, 0.4, 11.75], [3.82, 3.71, 12.67], [2.52, 9.52, 12.81], [3.8, 7.53, 13.46], [2.55, 1.77, 13.48], [2.54, 5.43, 14.1], [3.78, 10.89, 14.4], [3.79, 3.32, 15.07], [2.53, 8.87, 15.2], [3.79, 6.79, 15.86], [2.52, 1.32, 15.98], [2.53, 4.77, 16.66], [3.79, 10.33, 16.85], [2.53, 8.28, 17.58], [3.79, 2.75, 17.57], [3.79, 6.21, 18.29], [2.53, 0.75, 18.5], [2.53, 4.18, 19.14], [3.79, 9.76, 19.31], [2.53, 7.67, 19.94], [3.79, 2.19, 20.08], [3.79, 5.64, 20.7], [2.53, 0.12, 21.1], [5.06, 5.62, 2.31], [6.32, 0.13, 2.72], [6.32, 7.69, 3.33], [5.06, 2.15, 3.48], [6.32, 4.23, 4.11], [5.06, 9.68, 4.27], [5.06, 6.24, 4.91], [6.32, 0.68, 5.14], [5.06, 2.74, 5.85], [6.32, 8.24, 5.84], [6.32, 4.8, 6.55], [5.06, 10.24, 6.76], [5.06, 6.81, 7.41], [6.32, 1.24, 7.59], [5.06, 3.33, 8.22], [6.32, 8.8, 8.35], [6.33, 5.35, 8.99], [5.05, 10.84, 9.34], [5.06, 7.23, 9.92], [6.32, 2.0, 9.98], [5.06, 4.03, 10.61], [6.32, 9.1, 10.78], [6.32, 5.95, 11.66], [6.32, 0.4, 11.76], [6.32, 3.69, 12.66], [5.05, 9.54, 12.8], [6.32, 7.53, 13.46], [5.05, 1.77, 13.46], [5.06, 5.41, 14.06], [6.32, 10.89, 14.4], [6.32, 3.32, 15.06], [5.06, 8.88, 15.2], [6.32, 6.79, 15.85], [5.06, 1.32, 15.98], [5.05, 4.77, 16.64], [6.32, 10.33, 16.85], [5.05, 8.28, 17.57], [6.32, 2.75, 17.56], [6.32, 6.21, 18.28], [5.06, 0.75, 18.5], [5.06, 4.18, 19.14], [6.32, 9.76, 19.3], [5.06, 7.67, 19.94], [6.32, 2.19, 20.08], [6.32, 5.64, 20.7], [5.06, 0.12, 21.11], [7.58, 5.63, 2.31], [8.85, 0.13, 2.71], [8.85, 7.69, 3.34], [7.58, 2.15, 3.48], [8.85, 4.24, 4.11], [7.58, 9.68, 4.28], [7.59, 6.24, 4.91], [8.85, 0.68, 5.13], [7.59, 2.74, 5.85], [8.85, 8.24, 5.84], [8.85, 4.8, 6.56], [7.59, 10.24, 6.77], [7.59, 6.8, 7.42], [8.85, 1.24, 7.56], [7.58, 3.34, 8.22], [8.85, 8.8, 8.35], [8.86, 5.34, 9.0], [7.6, 10.84, 9.36], [7.59, 7.23, 9.92], [8.81, 1.98, 9.91], [7.59, 4.02, 10.62], [8.84, 9.14, 10.78], [8.86, 5.96, 11.65], [8.79, 0.38, 11.74], [8.8, 3.76, 12.71], [7.59, 9.53, 12.8], [8.84, 7.52, 13.46], [7.57, 1.77, 13.46], [7.57, 5.42, 14.08], [8.85, 10.89, 14.4], [8.85, 3.32, 15.08], [7.58, 8.87, 15.2], [8.84, 6.8, 15.86], [7.58, 1.32, 15.98], [7.58, 4.77, 16.65], [8.85, 10.34, 16.85], [7.58, 8.28, 17.57], [8.85, 2.75, 17.57], [8.84, 6.21, 18.29], [7.58, 0.75, 18.49], [7.58, 4.19, 19.14], [8.85, 9.76, 19.3], [7.58, 7.67, 19.94], [8.85, 2.19, 20.08], [8.85, 5.64, 20.7], [7.58, 0.12, 21.1], [0.84, 2.23, 11.74]]}, "run_times": ["search for forms and paths on the learned potential PET-MAD, 17 runs (108 to 225 atoms): 1 to 387 s each on 8 vCPUs (AMD EPYC, Intel Xeon).", "search for forms and paths on the learned potential PET-MAD (225 atoms): 9,975 s on 16 vCPUs (AMD EPYC).", "force constants on the learned potential PET-MAD, from which DFT's optimiser starts, 10 runs (224 to 225 atoms): 99 to 297 s each on 8 vCPUs (AMD EPYC, Intel Xeon).", "r²SCAN relaxations of forms, paths and saddles in the DFT code, 18 runs (224 to 225 atoms): 11 to 141 s each on one H100.", "r²SCAN single point, with a search for lower electronic states, in the DFT code, 18 runs (108 to 225 atoms): 37 to 89 s each on one H100.", "PBEsol stresses of the perfect crystal, for its lattice, in the DFT code (1 atoms): 4 s on 16 vCPUs (AMD EPYC).", "PBEsol single point, with a search for lower electronic states, in the DFT code, 8 runs (108 to 225 atoms): 23 to 51 s each on one H100.", "RPBE stresses of the perfect crystal, for its lattice, in the DFT code (1 atoms): 5 s on 16 vCPUs (AMD EPYC).", "RPBE single point, with a search for lower electronic states, in the DFT code, 8 runs (108 to 225 atoms): 26 to 50 s each on one H100.", "r²SCAN relaxations of forms, paths and saddles in the DFT code, 4 runs (108 to 109 atoms): 211 to 590 s each on 8 vCPUs (AMD EPYC, Intel Xeon).", "r²SCAN single point, with a search for lower electronic states, in the DFT code (108 atoms): 441 s on 16 vCPUs (AMD EPYC).", "PBEsol single point, with a search for lower electronic states, in the DFT code (108 atoms): 281 s on 16 vCPUs (AMD EPYC).", "RPBE single point, with a search for lower electronic states, in the DFT code (108 atoms): 298 s on 16 vCPUs (AMD EPYC)."]}